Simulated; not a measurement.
{"material": "Pnnm CrB₄(100) on F-43m NbRuSb(110)", "family": "metals on semiconductors and insulators", "design": {"substrate": "NbRuSb", "film": "CrB4", "fit": 1}, "method": "One abrupt interface between two stoichiometric slabs in vacuum, at 0 K, with the film strained to the substrate. Each crystal was relaxed beforehand in r²SCAN+rVV10 in VASP. The learned potential PET-MAD ranked its faces and endings, and with D3 chose the arrangement, and but for a ferromagnet set the film's thinning and inner displacements and each slab's far face, which DFT holds as they are. r²SCAN+rVV10 in our DFT code (PAW, 480 eV, dipole correction) relaxed up to 6 Å on each side of the interface, and the same atoms of each slab alone, for up to three pairs of endings. The values are those of the pair with the highest work of separation less what its two cuts cost in the potential. Band edges are those of the unstrained bulk crystals in HSE06, plus any spin–orbit shift from r²SCAN in VASP, lined up by the atoms' potentials in each slab's middle, and followed to the interface along any field there.", "check_against_measurements": {"summary": "The barriers were compared with published measurements on 249 pairs, whatever face was measured and with a pair's two barriers related by its measured gap, and were 0.45 eV off for electrons and 0.53 for holes (root mean square), with the largest misses on wide gaps. Their differences between two substrates under one metal beat predicting none, though for electrons only narrowly without the gaps of over 5 eV, but those between two metals on one substrate didn't: they were 0.44 eV off against 0.38, though 70% of those measured at 0.2 eV or more had the right sign. The works were compared with those of 62 pairs, mostly from liquid drops on ceramics or glass and then raised by 28% (the median by which the solid metals' calculated surface energies exceed their liquids' measured surface tensions), and were 0.76 J/m² too high on average, most of all on nitrides, SiC and diamond, and their differences were worse than predicting none (1.04 against 0.54 J/m²). The dipole is unchecked. Where two metals' barriers were calculated to differ by 0.65 eV or more, the measured difference was typically a third of that, so a ranking of metals is the calculation's, and may not hold in real contacts. The 25 electron barriers that were calculated at 0.6 eV or less, with 1.5 eV or more for holes, were 0.5 eV too low on average. About a fifth of the library was added after this comparison: most of its magnets, ordered alloys and semimetals, every crystal of over 24 atoms, and those with Pr, Nd or a noble gas. Eleven electron barriers with those metals, seven of them Cr's, were then 0.77 eV off, or 0.43 without Cr on BN, which was 2.2 eV too low. Three more were stopped unfinished.", "properties": {"electron barrier": {"bar": "missed, with an error in a change of substrate of 0.63 eV, against a bar of 0.40 and 1.31 for predicting no change", "least_change_taken_as_resolved": "0.65 eV"}, "hole barrier": {"bar": "missed, with an error in a change of substrate of 0.80 eV, against a bar of 0.40 and 1.71 for predicting no change", "least_change_taken_as_resolved": "0.8 eV"}}, "failed": {"a barrier's change between two metals on one substrate": "an error of 0.44 eV, against a bar of 0.40 and 0.38 for predicting no change", "work of separation": "an error in a change of 1.04 J/m², against a bar of 0.45 and 0.54 for predicting no change"}}, "known_limit": "Against measurements of liquid metals on crystals with a gap, this method's works of separation did worse than predicting no change. They are those of ideal, clean faces, and can be many times the measured ones, above all on diamond, SiC and nitrides. Where a line on other endings gives only their values, their warnings weren't printed. Such an ending may have a field, charge in its bands, next to no gap or rearranged atoms, as about half of those in a test of junctions did. Our DFT code often warns that a k-mesh, which is shifted off Γ, lacks the crystal's symmetry. For 107 bulk crystals with that warning, the HSE06 gaps were within 0.1 eV of VASP's. Its effect on the slabs is untested.", "warnings": ["Nothing tests whether the two crystals would react, or whether this interface could be grown. Other faces, endings or oxygen contents can give very different values."], "caution": "Some of these results are doubtful; see the notes after them.", "substrate": {"formula": "NbRuSb", "space_group": "F-43m", "lattice_lengths_A": [6.15, 6.15, 6.15], "face": "(110)", "cells_in_the_ending": 1, "outer_planes_before_relaxing": "NbRuSb, NbRuSb at 2.2 Å", "hse06_gap_eV": 0.99, "spin_orbit_coupling_included": true, "bare_ionisation_energy_eV": 4.67, "bare_electron_affinity_eV": 3.68}, "film": {"formula": "CrB4", "space_group": "Pnnm", "lattice_lengths_A": [4.706, 5.452, 2.845], "face": "(100)", "cells_in_the_ending": 1, "outer_planes_before_relaxing": "B₂, B₂ at 0.7 Å, Cr at 1.6 Å, B₂ at 2.5 Å", "bare_work_function_eV": 4.58}, "fit": "5 cells of CrB₄(100) on 3 of NbRuSb(110), with [01-1] along [001], in 80.2 Å² and 224 atoms; the film is strained by +4.2% and −0.7% in the plane and −0.6% along its normal", "values": {"electron_barrier_eV": 0.29, "hole_barrier_eV": 0.71, "work_of_separation_J_per_m2": 3.79, "shortest_distance_across_A": 2.14, "interface_dipole_eV": 0.61}, "standard_errors": {"work_of_separation_J_per_m2": 0.02, "electron_barrier_eV": 0.09, "hole_barrier_eV": 0.09, "interface_dipole_eV": 0.49, "shortest_distance_across_A": 0.1}, "definitions": {"electron_barrier_eV": "The substrate's conduction edge less the Fermi level.", "hole_barrier_eV": "The Fermi level less the substrate's valence edge.", "work_of_separation_J_per_m2": "The energy to part the interface into two relaxed slabs, with the film still strained.", "shortest_distance_across_A": "The shortest distance between an atom of the substrate and one of the film.", "interface_dipole_eV": "How far joining raises the film's levels against the substrate's, from where a common vacuum level puts them.", "standard_errors": "Rough allowances for tied endings, a field in a slab or charge in r²SCAN's bands. They aren't statistical, and leave out the method's own error."}, "search": ["the learned potential PET-MAD, with D3's dispersion, relaxed 48 placings of 3 pairs of endings, and has a work of separation of 3.89 J/m² for this one", "NbRuSb ends, before relaxing and in one cell of its face, in NbRuSb, NbRuSb at 2.2 Å", "CrB₄ ends, before relaxing and in one cell of its face, in B₂, B₂ at 0.7 Å, Cr at 1.6 Å, B₂ at 2.5 Å"], "other_endings": ["in the same DFT with CrB₄ ending in Cr, B₂ at 0.9 Å, B₂ at 1.4 Å, Cr at 2.4 Å, which ranks 0.03 J/m² behind: electron barrier 0.46 eV, hole barrier 0.53 eV, dipole −0.36 eV and work of separation 3.75 J/m²", "in the same DFT with CrB₄ ending in B, B at 0.5 Å, Cr at 1.3 Å, B₂ at 2.2 Å, which ranks 0.43 J/m² behind: electron barrier 0.43 eV, hole barrier 0.57 eV, dipole +0.58 eV and work of separation 3.31 J/m²", "another pair of endings ties with the first, in this ranking or in the potential's alone, so its values could have come first"], "bonding": "shortest distance across 2.14 Å (B–Ru, the film's atom first); contacts within 1.17 times their covalent radii and 0.7 Å of both atoms' shortest: B–Ru 13.7 per nm² at 2.14–2.51 Å, B–Nb 22.4 per nm² at 2.24–2.76 Å, B–Sb 5.0 per nm² at 2.43–2.49 Å, Cr–Nb 1.2 per nm² at 2.91 Å", "structure": {"cell_A": [[0.0, 6.15, 0.0], [-13.046, 0.0, 0.0], [0.0, 0.0, 48.0]], "symbols": "Nb Ru Sb Nb Ru Sb Nb Ru Sb Nb Ru Sb Nb Ru Sb Nb Ru Sb Nb Ru Sb Nb Ru Sb Nb Ru Sb Nb Ru Sb Nb Ru Sb Nb Ru Sb Nb Ru Sb Nb Ru Sb Nb Ru Sb Nb Ru Sb Nb Ru Sb Nb Ru Sb Nb Ru Sb Nb Ru Sb Nb Ru Sb Nb Ru Sb Nb Ru Sb Nb Ru Sb Nb Ru Sb Nb Ru Sb Nb Ru Sb Nb Ru Sb Nb Ru Sb Nb Ru Sb Nb Ru Sb Nb Ru Sb Nb Ru Sb Cr B B B B Cr B B B B Cr B B B B Cr B B B B Cr B B B B Cr B B B B Cr B B B B Cr B B B B Cr B B B B Cr B B B B Cr B B B B Cr B B B B Cr B B B B Cr B B B B Cr B B B B Cr B B B B Cr B B B B Cr B B B B Cr B B B B Cr B B B B Cr B B B B Cr B B B B Cr B B B B Cr B B B B Cr B B B B", "substrate_atoms": 99, "positions_from_the_learned_potential_A": [[-4.35, 0.06, 7.11], [-6.52, 1.54, 7.14], [-8.7, 3.19, 6.83], [-6.52, 3.06, 9.08], [-4.35, 4.67, 9.14], [-6.52, 6.14, 9.21], [-8.7, 0.01, 11.35], [-6.52, 1.54, 11.34], [-4.35, 3.08, 11.3], [-6.52, 3.07, 13.49], [-8.7, 4.61, 13.49], [-6.52, 0.0, 13.49], [-8.7, 0.0, 15.67], [-6.52, 1.54, 15.67], [-8.7, 3.07, 15.67], [-6.52, 3.07, 17.84], [-8.7, 4.61, 17.84], [-6.52, 0.0, 17.84], [-8.7, 0.0, 20.02], [-6.52, 1.54, 20.02], [-8.7, 3.07, 20.02], [-6.52, 3.07, 22.19], [-8.7, 4.61, 22.19], [-6.52, 0.0, 22.19], [-8.71, 0.02, 24.37], [-6.52, 1.56, 24.34], [-8.71, 3.07, 24.31], [-6.58, 3.22, 26.38], [-8.75, 4.72, 26.42], [-6.51, 0.09, 26.58], [-8.2, 6.08, 29.12], [-6.64, 1.93, 28.51], [-8.93, 3.1, 28.46], [-0.0, 0.06, 7.11], [-2.17, 1.54, 7.14], [-4.35, 3.19, 6.83], [-2.17, 3.06, 9.08], [-13.05, 4.67, 9.14], [-2.17, 6.14, 9.21], [-4.35, 0.01, 11.35], [-2.18, 1.54, 11.34], [-0.0, 3.08, 11.3], [-2.17, 3.07, 13.49], [-4.35, 4.61, 13.49], [-2.17, 0.0, 13.49], [-4.35, 0.0, 15.67], [-2.17, 1.54, 15.67], [-4.35, 3.07, 15.67], [-2.17, 3.07, 17.84], [-4.35, 4.61, 17.84], [-2.17, 0.0, 17.84], [-4.35, 0.0, 20.02], [-2.17, 1.54, 20.02], [-4.35, 3.07, 20.02], [-2.17, 3.07, 22.19], [-4.35, 4.61, 22.19], [-2.17, 0.0, 22.19], [-4.34, 6.15, 24.38], [-2.16, 1.52, 24.39], [-4.32, 3.05, 24.33], [-2.1, 3.06, 26.48], [-4.35, 4.6, 26.44], [-2.17, 6.13, 26.6], [-5.4, 5.03, 29.25], [-2.09, 1.52, 28.77], [-4.27, 2.7, 28.23], [-8.7, 0.06, 7.11], [-10.87, 1.54, 7.14], [-0.0, 3.19, 6.83], [-10.87, 3.06, 9.08], [-8.7, 4.67, 9.14], [-10.87, 6.14, 9.21], [-13.05, 0.01, 11.35], [-10.87, 1.54, 11.34], [-8.7, 3.08, 11.3], [-10.87, 3.07, 13.49], [0.0, 4.61, 13.49], [-10.87, 0.0, 13.49], [0.0, 0.0, 15.67], [-10.87, 1.54, 15.67], [0.0, 3.07, 15.67], [-10.87, 3.07, 17.84], [0.0, 4.61, 17.84], [-10.87, 0.0, 17.84], [0.0, 0.0, 20.02], [-10.87, 1.54, 20.02], [0.0, 3.07, 20.02], [-10.87, 3.07, 22.19], [0.0, 4.61, 22.19], [-10.87, 0.0, 22.19], [-13.03, 6.13, 24.39], [-10.89, 1.54, 24.4], [-0.01, 3.05, 24.3], [-10.89, 3.12, 26.41], [-13.0, 4.56, 26.48], [-10.88, 0.1, 26.82], [-0.22, 5.6, 29.0], [-10.8, 1.34, 29.42], [-12.9, 2.8, 28.49], [-0.2, 5.63, 41.17], [-1.11, 3.89, 40.32], [-12.39, 1.09, 40.25], [-12.42, 4.14, 40.06], [-11.53, 5.75, 39.83], [-0.19, 2.55, 38.87], [-12.32, 4.31, 38.03], [-11.5, 5.85, 37.91], [-1.05, 4.03, 37.6], [-12.31, 1.24, 37.35], [-0.21, 5.61, 36.56], [-1.16, 3.79, 35.78], [-12.42, 1.03, 35.52], [-12.42, 4.11, 35.26], [-11.6, 5.64, 35.0], [-0.22, 2.53, 34.22], [-12.31, 4.34, 33.46], [-11.48, 5.89, 33.18], [-1.06, 4.03, 32.93], [-12.3, 1.29, 32.66], [-0.2, 5.58, 31.92], [-1.17, 3.94, 30.97], [-12.45, 1.02, 30.83], [-12.42, 4.07, 30.56], [-11.56, 5.62, 30.45], [-2.81, 0.71, 41.17], [-3.72, 5.12, 40.32], [-1.95, 2.32, 40.25], [-1.98, 5.37, 40.06], [-1.09, 0.83, 39.83], [-2.8, 3.78, 38.87], [-1.89, 5.54, 38.03], [-1.06, 0.93, 37.91], [-3.65, 5.26, 37.6], [-1.88, 2.47, 37.35], [-2.82, 0.69, 36.56], [-3.77, 5.02, 35.78], [-1.99, 2.26, 35.52], [-1.98, 5.34, 35.26], [-1.17, 0.72, 35.0], [-2.82, 3.77, 34.23], [-1.88, 5.57, 33.46], [-1.04, 0.95, 33.2], [-3.67, 5.26, 32.91], [-1.9, 2.47, 32.74], [-2.82, 0.71, 31.91], [-3.74, 5.08, 31.03], [-1.96, 2.38, 30.83], [-2.02, 5.44, 30.52], [-1.14, 0.85, 30.59], [-5.42, 1.94, 41.17], [-6.33, 0.2, 40.32], [-4.56, 3.55, 40.25], [-4.59, 0.45, 40.06], [-3.7, 2.06, 39.83], [-5.41, 5.01, 38.87], [-4.5, 0.62, 38.03], [-3.67, 2.16, 37.91], [-6.26, 0.34, 37.6], [-4.48, 3.7, 37.35], [-5.43, 1.92, 36.56], [-6.38, 0.1, 35.78], [-4.6, 3.49, 35.52], [-4.59, 0.42, 35.26], [-3.78, 1.95, 35.0], [-5.43, 5.0, 34.22], [-4.49, 0.65, 33.46], [-3.67, 2.19, 33.2], [-6.27, 0.34, 32.93], [-4.47, 3.73, 32.67], [-5.42, 1.93, 31.9], [-6.39, 0.13, 31.05], [-4.58, 3.51, 30.78], [-4.59, 0.43, 30.65], [-3.69, 2.02, 30.47], [-8.03, 3.17, 41.17], [-8.93, 1.43, 40.32], [-7.17, 4.78, 40.25], [-7.2, 1.68, 40.06], [-6.31, 3.29, 39.83], [-8.02, 0.09, 38.87], [-7.11, 1.85, 38.03], [-6.28, 3.39, 37.91], [-8.87, 1.57, 37.6], [-7.09, 4.93, 37.35], [-8.04, 3.15, 36.56], [-8.99, 1.33, 35.78], [-7.2, 4.72, 35.52], [-7.2, 1.65, 35.26], [-6.38, 3.18, 35.0], [-8.04, 0.07, 34.22], [-7.08, 1.88, 33.46], [-6.26, 3.43, 33.17], [-8.88, 1.58, 32.97], [-7.08, 4.97, 32.63], [-8.05, 3.13, 31.93], [-8.99, 1.31, 31.09], [-7.22, 4.69, 30.73], [-7.26, 1.62, 30.6], [-6.36, 3.19, 30.39], [-10.64, 4.4, 41.17], [-11.54, 2.66, 40.32], [-9.78, 6.01, 40.25], [-9.81, 2.91, 40.06], [-8.92, 4.52, 39.83], [-10.63, 1.32, 38.87], [-9.72, 3.08, 38.03], [-8.89, 4.62, 37.91], [-11.48, 2.8, 37.6], [-9.7, 0.01, 37.35], [-10.65, 4.38, 36.56], [-11.6, 2.56, 35.78], [-9.81, 5.95, 35.52], [-9.81, 2.88, 35.26], [-8.99, 4.41, 35.0], [-10.65, 1.3, 34.23], [-9.68, 3.12, 33.48], [-8.87, 4.66, 33.17], [-11.47, 2.8, 32.97], [-9.69, 0.05, 32.64], [-10.66, 4.36, 31.91], [-11.62, 2.59, 31.14], [-9.85, 5.91, 30.75], [-9.84, 2.84, 30.69], [-8.98, 4.4, 30.49]], "relaxed_positions_A": [[-4.35, 0.06, 7.11], [-6.52, 1.54, 7.14], [-8.7, 3.19, 6.83], [-6.52, 3.06, 9.08], [-4.35, 4.67, 9.14], [-6.52, 6.14, 9.21], [-8.7, 0.01, 11.35], [-6.52, 1.54, 11.34], [-4.35, 3.08, 11.3], [-6.52, 3.07, 13.49], [-8.7, 4.61, 13.49], [-6.52, 0.0, 13.49], [-8.7, 0.0, 15.67], [-6.52, 1.54, 15.67], [-8.7, 3.07, 15.67], [-6.52, 3.07, 17.84], [-8.7, 4.61, 17.84], [-6.52, 0.0, 17.84], [-8.7, 0.0, 20.02], [-6.52, 1.54, 20.02], [-8.7, 3.07, 20.02], [-6.52, 3.07, 22.19], [-8.7, 4.61, 22.19], [-6.52, 0.0, 22.19], [-8.7, 0.01, 24.39], [-6.53, 1.55, 24.35], [-8.7, 3.07, 24.32], [-6.57, 3.18, 26.44], [-8.74, 4.66, 26.46], [-6.51, 0.08, 26.58], [-8.24, 6.06, 29.15], [-6.56, 1.85, 28.62], [-8.88, 3.01, 28.47], [0.0, 0.06, 7.11], [-2.17, 1.54, 7.14], [-4.35, 3.19, 6.83], [-2.17, 3.06, 9.08], [-13.05, 4.67, 9.14], [-2.17, 6.14, 9.21], [-4.35, 0.01, 11.35], [-2.18, 1.54, 11.34], [0.0, 3.08, 11.3], [-2.17, 3.07, 13.49], [-4.35, 4.61, 13.49], [-2.17, 0.0, 13.49], [-4.35, 0.0, 15.67], [-2.17, 1.54, 15.67], [-4.35, 3.07, 15.67], [-2.17, 3.07, 17.84], [-4.35, 4.61, 17.84], [-2.17, 0.0, 17.84], [-4.35, 0.0, 20.02], [-2.17, 1.54, 20.02], [-4.35, 3.07, 20.02], [-2.17, 3.07, 22.19], [-4.35, 4.61, 22.19], [-2.17, 0.0, 22.19], [-4.35, 6.15, 24.37], [-2.15, 1.53, 24.38], [-4.34, 3.05, 24.32], [-2.11, 3.09, 26.46], [-4.35, 4.6, 26.42], [-2.18, 6.15, 26.6], [-5.44, 5.01, 29.27], [-2.11, 1.54, 28.78], [-4.23, 2.78, 28.23], [-8.7, 0.06, 7.11], [-10.87, 1.54, 7.14], [-0.0, 3.19, 6.83], [-10.87, 3.06, 9.08], [-8.7, 4.67, 9.14], [-10.87, 6.14, 9.21], [-13.05, 0.01, 11.35], [-10.87, 1.54, 11.34], [-8.7, 3.08, 11.3], [-10.87, 3.07, 13.49], [0.0, 4.61, 13.49], [-10.87, 0.0, 13.49], [0.0, 0.0, 15.67], [-10.87, 1.54, 15.67], [0.0, 3.07, 15.67], [-10.87, 3.07, 17.84], [0.0, 4.61, 17.84], [-10.87, 0.0, 17.84], [0.0, 0.0, 20.02], [-10.87, 1.54, 20.02], [0.0, 3.07, 20.02], [-10.87, 3.07, 22.19], [0.0, 4.61, 22.19], [-10.87, 0.0, 22.19], [-13.03, 6.14, 24.41], [-10.87, 1.53, 24.43], [0.01, 3.06, 24.31], [-10.87, 3.13, 26.45], [-13.0, 4.58, 26.5], [-10.86, 0.08, 26.82], [-0.2, 5.66, 29.0], [-10.82, 1.29, 29.39], [-12.91, 2.8, 28.47], [-0.23, 5.61, 41.2], [-1.13, 3.87, 40.35], [-12.42, 1.07, 40.28], [-12.45, 4.11, 40.09], [-11.56, 5.73, 39.86], [-0.22, 2.53, 38.9], [-12.35, 4.29, 38.06], [-11.52, 5.82, 37.94], [-1.07, 4.0, 37.63], [-12.34, 1.22, 37.38], [-0.24, 5.58, 36.59], [-1.19, 3.77, 35.81], [-12.45, 1.01, 35.55], [-12.45, 4.08, 35.29], [-11.63, 5.61, 35.03], [-0.25, 2.51, 34.22], [-12.34, 4.31, 33.47], [-11.51, 5.84, 33.22], [-1.08, 4.0, 32.92], [-12.34, 1.23, 32.71], [-0.21, 5.56, 31.91], [-1.16, 3.94, 30.93], [-12.47, 1.04, 30.86], [-12.41, 4.09, 30.54], [-11.57, 5.63, 30.49], [-2.84, 0.69, 41.2], [-3.74, 5.1, 40.35], [-1.98, 2.3, 40.28], [-2.01, 5.34, 40.09], [-1.12, 0.81, 39.86], [-2.83, 3.76, 38.9], [-1.91, 5.52, 38.06], [-1.09, 0.9, 37.94], [-3.68, 5.23, 37.63], [-1.9, 2.45, 37.38], [-2.85, 0.66, 36.59], [-3.8, 5.0, 35.81], [-2.01, 2.24, 35.55], [-2.01, 5.31, 35.29], [-1.19, 0.69, 35.03], [-2.84, 3.74, 34.23], [-1.91, 5.54, 33.46], [-1.08, 0.91, 33.23], [-3.69, 5.22, 32.9], [-1.94, 2.43, 32.77], [-2.83, 0.68, 31.92], [-3.7, 5.1, 30.98], [-2.01, 2.41, 30.87], [-2.0, 5.45, 30.53], [-1.16, 0.84, 30.6], [-5.45, 1.92, 41.2], [-6.35, 0.18, 40.35], [-4.59, 3.53, 40.28], [-4.62, 0.42, 40.09], [-3.73, 2.04, 39.86], [-5.44, 4.99, 38.9], [-4.52, 0.6, 38.06], [-3.7, 2.13, 37.94], [-6.29, 0.31, 37.63], [-4.51, 3.68, 37.38], [-5.46, 1.89, 36.59], [-6.41, 0.08, 35.81], [-4.62, 3.47, 35.55], [-4.62, 0.39, 35.29], [-3.8, 1.92, 35.03], [-5.45, 4.97, 34.22], [-4.53, 0.62, 33.47], [-3.71, 2.15, 33.23], [-6.31, 0.31, 32.91], [-4.51, 3.67, 32.73], [-5.43, 1.9, 31.91], [-6.4, 0.13, 31.01], [-4.55, 3.52, 30.84], [-4.6, 0.46, 30.59], [-3.71, 2.02, 30.48], [-8.06, 3.15, 41.2], [-8.96, 1.41, 40.35], [-7.2, 4.76, 40.28], [-7.23, 1.65, 40.09], [-6.34, 3.27, 39.86], [-8.05, 0.07, 38.9], [-7.13, 1.83, 38.06], [-6.31, 3.36, 37.94], [-8.9, 1.54, 37.63], [-7.12, 4.91, 37.38], [-8.07, 3.12, 36.59], [-9.02, 1.31, 35.81], [-7.23, 4.7, 35.55], [-7.23, 1.62, 35.29], [-6.41, 3.15, 35.03], [-8.07, 0.04, 34.24], [-7.11, 1.85, 33.48], [-6.3, 3.39, 33.2], [-8.91, 1.55, 32.98], [-7.13, 4.92, 32.68], [-8.07, 3.1, 31.96], [-9.0, 1.27, 31.12], [-7.23, 4.7, 30.75], [-7.29, 1.64, 30.62], [-6.38, 3.21, 30.44], [-10.67, 4.38, 41.2], [-11.57, 2.64, 40.35], [-9.81, 5.99, 40.28], [-9.84, 2.88, 40.09], [-8.95, 4.5, 39.86], [-10.66, 1.3, 38.9], [-9.74, 3.06, 38.06], [-8.92, 4.59, 37.94], [-11.51, 2.77, 37.63], [-9.73, -0.01, 37.38], [-10.67, 4.35, 36.59], [-11.63, 2.54, 35.81], [-9.84, 5.93, 35.55], [-9.84, 2.85, 35.29], [-9.02, 4.38, 35.03], [-10.69, 1.27, 34.24], [-9.72, 3.09, 33.49], [-8.9, 4.63, 33.2], [-11.5, 2.77, 32.96], [-9.73, 0.02, 32.67], [-10.69, 4.33, 31.91], [-11.65, 2.59, 31.1], [-9.86, 5.9, 30.78], [-9.85, 2.83, 30.7], [-8.99, 4.38, 30.49]], "largest_force_eV_per_A": 0.076}, "notes_on_the_results": {"warnings": ["The slab of NbRuSb carries a field, by which its levels are put 0.17 eV lower at the interface than in its middle. The values are less sure for that.", "Alone, the slab of NbRuSb has states deep in its gap, as a face that isn't fully reconstructed does. Its bare levels, the dipole and the work may therefore be far from a real surface's.", "The interface has rearranged, moving an atom of Nb in NbRuSb by 1.7 Å. The work includes that, and another search could end elsewhere."]}, "run_times": ["structure search with the learned potential PET-MAD and D3 (224 atoms): 512 s on 16 vCPUs (AMD EPYC).", "r²SCAN+rVV10 potentials and edges of a bulk crystal in our DFT code (3 atoms): 7 s on 16 vCPUs (Intel Xeon).", "HSE06 band edges of a bulk crystal in our DFT code (3 atoms): 9 s on 16 vCPUs (AMD EPYC).", "r²SCAN+rVV10 relaxation of a slab in our DFT code, 7 runs (99 to 224 atoms): 123 to 1,344 s each on 16 vCPUs (AMD EPYC, Intel Xeon).", "r²SCAN+rVV10 single point of a slab in our DFT code, 3 runs (224 atoms): 383 to 588 s each on 60 vCPUs (AMD EPYC).", "r²SCAN+rVV10 single point of a slab in our DFT code, 4 runs (99 to 125 atoms): 100 to 208 s each on 16 vCPUs (AMD EPYC, Intel Xeon)."]}